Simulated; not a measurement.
{"formula": "YNb3S6", "space_group": "P6_3/mcm", "property": "phonon spectrum", "method": {"name": "harmonic phonons by finite displacements in r²SCAN", "program": "The DFT code for the forces and phonopy 4.13 for the interpolation, with our own scripts for the force constants and sums", "known_error": "In our tests of r²SCAN on insulators without moments, the highest optical frequency at Γ, without any longitudinal shift, was typically 1.3% from the measured one (91 crystals) and the entropy at 298 K 1.2% (62), with nine in ten within about 6 and 4%, but one soft polar mode was 30% too low."}, "notes": ["The force constants are from frozen waves at 4 distinct wavevectors, on a superlattice that is at least 11 Å across.", "The LO–TO splitting is from Born charges and ε∞ found by perturbation theory with r²SCAN.", "The optical frequencies at Γ are without the shift of the longitudinal modes.", "The sums over the modes are given whether or not the crystal survives to each temperature, and leave out anharmonicity and thermal expansion.", "An instability between the calculated wavevectors could be missed, as could a weak one to a uniform strain.", "The Debye temperature is that of a Debye spectrum with the same mean frequency, and can lie far from the usual one, which rests on the sound waves.", "The dispersion's lines are in the reciprocal axes of the conventional cell, and run from Γ up to the wave that doubles the primitive cell. A point with * is interpolated, which is least sure for the lowest branches, and can make a real mode imaginary. At ζ = 0 the longitudinal modes have their shift for that direction."], "structure": {"cell": {"a": 5.821, "c": 13.78}, "sites": [["Y", "2b", 0, 0, 0], ["Nb", "2a", 0, 0, 0.25], ["Nb", "4c", "1/3", "2/3", 0.25], ["S", "12k", 0.3374, 0, 0.136]], "relaxed_in": "r²SCAN", "starting_structure": "a guess, made by putting other elements into another crystal's structure, and relaxing or resizing it with learned potentials"}, "values": {"has_imaginary_modes": false, "highest_frequency_cm-1": 427, "optical_frequencies_at_gamma_cm-1": [55, 55, 100, 110, 110, 112, 112, 172, 172, 181, 181, 181, 182, 182, 204, 208, 208, 208, 213, 213, 213, 253, 253, 254, 254, 282, 282, 288, 288, 306, 307, 311, 312, 331, 331, 334, 334, 334, 336, 338, 338, 340, 340, 340, 342, 342, 342, 345, 345, 373, 373, 377, 377, 397, 405, 414, 426], "highest_longitudinal_frequency_at_gamma_cm-1": 427, "frequencies_at_zone_boundary_cm-1": {"A": [37, 37, 37, 37, 66, 66, 112, 112, 112, 112, 172, 172, 182, 182, 182, 182, 196, 196, 210, 210, 210, 210, 230, 230, 253, 253, 253, 253, 285, 285, 285, 285, 306, 306, 312, 312, 332, 332, 332, 332, 335, 335, 339, 339, 339, 339, 343, 343, 344, 344, 344, 344, 375, 375, 375, 375, 401, 401, 426, 426], "M": [77, 90, 91, 103, 122, 125, 132, 132, 139, 143, 144, 153, 156, 161, 164, 167, 171, 175, 179, 182, 185, 199, 209, 218, 273, 274, 274, 276, 287, 291, 299, 299, 304, 306, 307, 308, 317, 320, 326, 331, 336, 336, 337, 338, 339, 342, 342, 344, 345, 345, 366, 369, 371, 378, 378, 379, 381, 381, 387, 403], "L": [90, 90, 93, 93, 117, 117, 131, 131, 147, 147, 149, 149, 159, 159, 164, 164, 170, 170, 180, 180, 195, 195, 213, 213, 274, 274, 275, 275, 289, 289, 299, 299, 306, 306, 306, 306, 319, 319, 328, 328, 336, 336, 338, 338, 340, 340, 343, 343, 345, 345, 370, 370, 370, 370, 380, 380, 380, 380, 397, 397]}, "dispersion_cm-1": {"(ζ, 0, 0)": {"ζ = 0": [0, 0, 0, 55, 55, 100, 110, 110, 112, 117, 172, 172, 181, 181, 181, 182, 182, 204, 208, 208, 208, 213, 213, 214, 253, 253, 254, 254, 282, 282, 288, 288, 306, 307, 311, 312, 331, 331, 334, 334, 334, 336, 338, 338, 340, 340, 340, 342, 342, 342, 345, 345, 373, 375, 377, 377, 397, 405, 414, 426], "ζ = 1/4*": [55, 62, 78, 85, 97, 107, 109, 118, 123, 124, 165, 165, 166, 172, 174, 177, 177, 185, 194, 195, 198, 204, 209, 210, 261, 261, 268, 270, 285, 289, 294, 294, 310, 310, 314, 315, 317, 317, 332, 332, 332, 333, 335, 335, 341, 341, 341, 342, 346, 347, 351, 353, 375, 376, 378, 379, 392, 399, 400, 408], "ζ = 1/2": [77, 90, 91, 103, 122, 125, 132, 132, 139, 143, 144, 153, 156, 161, 164, 167, 171, 175, 179, 182, 185, 199, 209, 218, 273, 274, 274, 276, 287, 291, 299, 299, 304, 306, 307, 308, 317, 320, 326, 331, 336, 336, 337, 338, 339, 342, 342, 344, 345, 345, 366, 369, 371, 378, 378, 379, 381, 381, 387, 403]}, "(ζ, ζ, 0)": {"ζ = 0": [0, 0, 0, 55, 55, 100, 110, 110, 112, 117, 172, 172, 181, 181, 181, 182, 182, 204, 208, 208, 208, 213, 213, 214, 253, 253, 254, 254, 282, 282, 288, 288, 306, 307, 311, 312, 331, 331, 334, 334, 334, 336, 338, 338, 340, 340, 340, 342, 342, 342, 345, 345, 373, 375, 377, 377, 397, 405, 414, 426], "ζ = 1/3*": [90, 90, 96, 96, 127, 129, 131, 144, 144, 145, 145, 147, 149, 158, 158, 163, 163, 177, 186, 186, 191, 191, 202, 218, 275, 276, 282, 282, 286, 286, 301, 301, 305, 305, 308, 309, 318, 318, 321, 321, 337, 338, 338, 339, 341, 341, 343, 343, 353, 362, 362, 364, 364, 366, 379, 379, 382, 382, 387, 404], "ζ = 1/2": [77, 90, 91, 103, 122, 125, 132, 132, 139, 143, 144, 153, 156, 161, 164, 167, 171, 175, 179, 182, 185, 199, 209, 218, 273, 274, 274, 276, 287, 291, 299, 299, 304, 306, 307, 308, 317, 320, 326, 331, 336, 336, 337, 338, 339, 342, 342, 344, 345, 345, 366, 369, 371, 378, 378, 379, 381, 381, 387, 403]}, "(0, 0, ζ)": {"ζ = 0": [0, 0, 0, 55, 55, 100, 110, 110, 112, 112, 172, 172, 181, 181, 182, 182, 193, 204, 208, 208, 208, 213, 213, 243, 253, 253, 254, 254, 282, 282, 288, 288, 306, 307, 311, 312, 331, 331, 334, 334, 334, 336, 338, 338, 340, 340, 342, 342, 342, 345, 345, 345, 373, 373, 377, 377, 397, 405, 426, 427], "ζ = 1/4*": [20, 20, 35, 50, 50, 91, 111, 111, 112, 112, 172, 172, 181, 181, 182, 182, 194, 199, 209, 209, 212, 212, 217, 240, 253, 253, 254, 254, 283, 283, 287, 287, 306, 307, 312, 312, 332, 332, 333, 333, 334, 335, 339, 339, 340, 340, 342, 343, 343, 344, 345, 345, 374, 374, 377, 377, 398, 404, 426, 426], "ζ = 1/2": [37, 37, 37, 37, 66, 66, 112, 112, 112, 112, 172, 172, 182, 182, 182, 182, 196, 196, 210, 210, 210, 210, 230, 230, 253, 253, 253, 253, 285, 285, 285, 285, 306, 306, 312, 312, 332, 332, 332, 332, 335, 335, 339, 339, 339, 339, 343, 343, 344, 344, 344, 344, 375, 375, 375, 375, 401, 401, 426, 426]}}, "density_of_states": {"bin_width_cm-1": 25, "percent_of_modes": [0, 0, 2, 5, 5, 5, 10, 8, 5, 0, 5, 8, 11, 19, 4, 10, 2, 0]}, "mean_frequency_cm-1": 259, "mean_frequency_by_element_cm-1": {"Y": 143, "Nb": 224, "S": 297}, "debye_temperature_of_the_mean_frequency_K": 498, "widest_gap_cm-1": 10, "branch_groups": [{"branches": 24, "range_cm-1": [0, 243], "kinetic_energy_percent": {"Nb": 49, "S": 27, "Y": 24}}, {"branches": 36, "range_cm-1": [253, 427], "kinetic_energy_percent": {"S": 82, "Nb": 17}}], "zero_point_energy_meV_per_atom": 48.2, "vibrational_free_energy_meV_per_atom": {"50 K": 48, "100 K": 46, "200 K": 35, "298 K": 15, "600 K": -86, "1000 K": -278}, "vibrational_entropy_J_per_K_mol_atoms": {"50 K": 1.3, "100 K": 5.5, "200 K": 15.5, "298 K": 23.5, "600 K": 39.7, "1000 K": 52.1}, "isochoric_heat_capacity_J_per_K_mol_atoms": {"50 K": 3.1, "100 K": 9.9, "200 K": 18.5, "298 K": 21.6, "600 K": 24.1, "1000 K": 24.6}, "isochoric_specific_heat_at_298_K_J_per_g_K": 0.386, "mean_on_site_force_constant_N_per_m": {"Y": 127, "Nb": 325, "S": 179}, "rms_displacement_along_one_axis_at_298_K_Å": {"Y": 0.08, "Nb": 0.06, "S": 0.073}, "rms_displacement_along_one_axis_at_0_K_Å": {"Y": 0.039, "Nb": 0.032, "S": 0.045}, "rms_displacement_by_axis_at_298_K_Å": {"Y": {"c": 0.063, "perpendicular to c": 0.088}, "Nb": {"c": 0.063, "perpendicular to c": 0.059}, "S": {"c": 0.073, "perpendicular to c": 0.072}}}, "ground_state": {"method": "r²SCAN", "program": "dft", "energy_above_hull_meV_per_atom": 0, "magnetic_order": "none"}, "notes_on_the_results": {"notes": ["The zone's boundary is listed only where a wave doubles the cell. The softest mode there has 54% of its kinetic energy on Nb, 36% on S and 10% on Y, and moves the atoms mostly perpendicular to c.", "The remaining notes are on the crystal's structure and ground state.", "At its size, the gap in r²SCAN is typically 20 to 40% too narrow, by our tests, and can be under half the real one."]}, "run_times": {"this_property": ["r²SCAN single point (20 atoms, 192 k-points): 31 s on 4 vCPUs (AMD EPYC).", "r²SCAN single point, 33 runs: from 38 s (20 atoms, 192 k-points) to 1.9 min (40 atoms, 96 k-points) on 16 vCPUs, summing to 45 min.", "r²SCAN DFPT permittivity and Born charges with their ground state (20 atoms, 81 k-points, further k-points of its own for the field's response): 54 s on 16 vCPUs (AMD EPYC).", "phonopy, phonon spectrum and thermal properties from given force constants (20 atoms): 4 s on 4 vCPUs (AMD EPYC).", "phonopy, phonon density of states from given force constants (20 atoms): 3 s on 4 vCPUs (AMD EPYC).", "phonopy, phonon dispersion from given force constants (20 atoms): 2 s on 4 vCPUs (AMD EPYC).", "Together these used 12 vCPU-hours."]}}